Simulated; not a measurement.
{"formula": "SrPdPt2O6", "space_group": "Cmmm", "property": "infrared spectrum", "method": {"name": "r²SCAN, from the harmonic vibrations at Γ and the Born charges", "program": "dft", "known_error": "In our tests of r²SCAN on 200 measured infrared and Raman lines of 41 crystals, half of the frequencies were within 1.6% and nine in ten within 7%, soft ones worst, but no intensity was compared with a measurement."}, "notes": ["By symmetry, the optical modes are 3Ag + 3B1g + B2g + 2B3g, seen in Raman spectra alone; 4B1u + 6B2u + 6B3u, seen in infrared spectra alone; and 2Au, seen in neither.", "Only a few kinds of bond are examined in naming a mode's motion, so it may also stretch others.", "The lines are at their harmonic, transverse frequencies. Stability away from Γ wasn't calculated. Intensities are areas, averaged over directions and for a mole of the formula as it's written. A relative one has the largest as 100, and is null where symmetry forbids the line. Brackets give the direction of the field that is absorbed. Only the main shares of the kinetic energy are given.", "The values leave out spin–orbit coupling."], "caution": "Some of these results are doubtful; see the notes after them.", "structure": {"cell": {"a": 7.347, "b": 10.41, "c": 3.219}, "sites": [["Sr", "2a", 0, 0, 0], ["Pd", "2b", 0.5, 0, 0], ["Pt", "4f", 0.25, 0.25, 0.5], ["O", "4j", 0, 0.1731, 0.5], ["O", "8p", 0.202, 0.3676, 0]], "relaxed_in": "r²SCAN", "starting_structure": "a guess, made by putting other elements into another crystal's structure, and relaxing or resizing it with learned potentials"}, "values": {"infrared_active_lines": 16, "strongest_line_cm-1": 618, "its_intensity_km_per_mol": 1509, "total_intensity_km_per_mol": 4397, "highest_polar_longitudinal_frequency_cm-1": 668, "lines": [{"frequency_cm-1": 110, "symmetry": "B1u (∥ c)", "relative_intensity": 2, "raman_active": false, "kinetic_energy": "Sr 73%"}, {"frequency_cm-1": 112, "symmetry": "B3u (∥ a)", "relative_intensity": 5, "raman_active": false, "kinetic_energy": "Sr 52%, Pt 43%"}, {"frequency_cm-1": 113, "symmetry": "Au", "relative_intensity": null, "raman_active": false, "kinetic_energy": "Pt 91%"}, {"frequency_cm-1": 136, "symmetry": "B2u (∥ b)", "relative_intensity": 3, "raman_active": false, "kinetic_energy": "Sr 40%, Pt 36%, Pd 18%"}, {"frequency_cm-1": 150, "symmetry": "B3u (∥ a)", "relative_intensity": 1, "raman_active": false, "kinetic_energy": "Pt 58%, Sr 23%"}, {"frequency_cm-1": 154, "symmetry": "B1u (∥ c)", "relative_intensity": 6, "raman_active": false, "kinetic_energy": "Pd 69%, Pt 27%"}, {"frequency_cm-1": 222, "symmetry": "B3u (∥ a)", "relative_intensity": 0, "raman_active": false, "kinetic_energy": "Pd 60%, Pt 22%"}, {"frequency_cm-1": 239, "symmetry": "B2u (∥ b)", "relative_intensity": 0, "raman_active": false, "kinetic_energy": "Pt 54%, Pd 34%"}, {"frequency_cm-1": 246, "symmetry": "B2u (∥ b)", "relative_intensity": 7, "raman_active": false, "kinetic_energy": "Sr 35%, Pt 33%, Pd 29%"}, {"frequency_cm-1": 283, "symmetry": "B3g", "relative_intensity": null, "raman_active": true, "kinetic_energy": "O 100%"}, {"frequency_cm-1": 322, "symmetry": "B1u (∥ c)", "relative_intensity": 15, "raman_active": false, "kinetic_energy": "O 88%"}, {"frequency_cm-1": 343, "symmetry": "B1g", "relative_intensity": null, "raman_active": true, "kinetic_energy": "O 100%"}, {"frequency_cm-1": 387, "symmetry": "Ag", "relative_intensity": null, "raman_active": true, "kinetic_energy": "O 100%"}, {"frequency_cm-1": 460, "symmetry": "B2u (∥ b)", "relative_intensity": 4, "raman_active": false, "kinetic_energy": "O 94%"}, {"frequency_cm-1": 480, "symmetry": "B3u (∥ a)", "relative_intensity": 1, "raman_active": false, "kinetic_energy": "O 87%"}, {"frequency_cm-1": 492, "symmetry": "B3g", "relative_intensity": null, "raman_active": true, "kinetic_energy": "O 100%", "motion": "stretches Pt–O"}, {"frequency_cm-1": 496, "symmetry": "B2g", "relative_intensity": null, "raman_active": true, "kinetic_energy": "O 100%", "motion": "stretches Pt–O"}, {"frequency_cm-1": 525, "symmetry": "Ag", "relative_intensity": null, "raman_active": true, "kinetic_energy": "O 100%"}, {"frequency_cm-1": 542, "symmetry": "Au", "relative_intensity": null, "raman_active": false, "kinetic_energy": "O 91%", "motion": "stretches Pt–O"}, {"frequency_cm-1": 550, "symmetry": "B1u (∥ c)", "relative_intensity": 95, "raman_active": false, "kinetic_energy": "O 89%", "motion": "stretches Pt–O"}, {"frequency_cm-1": 581, "symmetry": "B2u (∥ b)", "relative_intensity": 7, "raman_active": false, "kinetic_energy": "O 92%"}, {"frequency_cm-1": 597, "symmetry": "B1g", "relative_intensity": null, "raman_active": true, "kinetic_energy": "O 100%", "motion": "stretches Pd–O and Pt–O"}, {"frequency_cm-1": 611, "symmetry": "B2u (∥ b)", "relative_intensity": 43, "raman_active": false, "kinetic_energy": "O 90%", "motion": "stretches Pd–O and Pt–O"}, {"frequency_cm-1": 618, "symmetry": "B3u (∥ a)", "relative_intensity": 100, "raman_active": false, "kinetic_energy": "O 91%", "motion": "stretches Pt–O"}, {"frequency_cm-1": 624, "symmetry": "Ag", "relative_intensity": null, "raman_active": true, "kinetic_energy": "O 100%", "motion": "stretches Pd–O and Pt–O"}, {"frequency_cm-1": 635, "symmetry": "B3u (∥ a)", "relative_intensity": 0, "raman_active": false, "kinetic_energy": "O 90%", "motion": "stretches Pd–O and Pt–O"}, {"frequency_cm-1": 674, "symmetry": "B1g", "relative_intensity": null, "raman_active": true, "kinetic_energy": "O 100%", "motion": "stretches Pt–O"}]}, "ground_state": {"method": "r²SCAN", "program": "dft", "energy_above_hull_meV_per_atom": 1, "magnetic_order": "none"}, "notes_on_the_results": {"notes": ["The second strongest line, at 550 cm⁻¹, is 95% as strong as the strongest, so a small error could make them change places.", "The Born charges, as means over directions and each element's atoms, are 2.70 for Sr, 1.24 for Pd, 2.82 for Pt and −1.60 for O. A line's dipole needn't follow from the mean Born charges, since their principal values run from 2.25 to 3.51 for Sr, from −0.94 to 2.69 for Pd, from 0.29 to 5.04 for Pt and from −3.25 to −0.40 for O.", "The remaining notes are on the crystal's structure and ground state.", "In r²SCAN, a gap as narrow as this crystal's is often half the real one, or less."]}, "run_times": {"this_property": ["r²SCAN DFPT Γ-point phonons, permittivity and Born charges with their ground state (10 atoms, 300 k-points, further k-points of its own for the field's response): 61 s on 16 vCPUs (AMD EPYC)."]}}